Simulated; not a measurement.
{"reaction": "Ru(acac)3 + AlH3 → RuH(acac)2 + AlH2(acac)", "what": "Exchange of ligands in the gas: acac on Ru changes places with H on the Al of AlH3.", "abbreviations": {"acac": "acetylacetonate, C5H7O2"}, "about": "One reaction of two uncharged molecules in the gas. The first is a precursor for atomic layer or chemical vapour deposition, a fragment of one or the product of its earlier exchanges, and the other a co-reactant, etchant, by-product or radical that it may meet. Such reactions run where doses overlap, and are only analogues of those on a surface. The reaction was listed by rule, so the same pair may react faster in another way, and its molecules may never have been made. Each is taken as a monomer, though some, such as BH3 and many of Al's, dimerise. Formulas show which atoms are joined, and no multiple bonds.", "method": {"program": "PySCF 2.15.1, in Gaussian basis sets with density fitting. Elements beyond Kr have scalar-relativistic core potentials, and lighter ones no relativity.", "search": "The learned potential OrbMol-v2 searched each molecule's shapes, conformers and spins. It sought the path from random guesses with the bonds half made, and by drawing the free molecules together, and followed each saddle down on both sides. Isomers of one complex are taken to interconvert freely.", "structures": "The lowest few forms of each molecule and the lowest path's saddles were relaxed in ωB97X-D3(BJ), in def2-TZVP with def2-SVP on C and H. So were that path's intermediates, and the reactants' complex and the deepest one where the potential binds them by over 34 kJ/mol, in one whole spin. That functional also gave the harmonic vibrations (by finite differences), the dipoles, the Mayer bond orders and the Hirshfeld charges, whose free atoms are spherical, spin-restricted Hartree–Fock ones.", "energies": "Single points on those structures in def2-TZVPD, with no counterpoise correction. ωB97M-V is the main method, and each molecule has the spin that is lowest in it. Open shells are unrestricted, and so is a singlet saddle, pair's complex or molecule with a partly filled d shell, where ωB97X-D3(BJ) finds that lower. Those states were tested for stability only in that functional, from which the others start. The d⁰ molecules of Cr, Ru and Os were tested too, unless a doubt says otherwise, but are taken as open shells only where all four functionals prefer that by 8 kJ/mol or more, since exact exchange favours it. Other singlet molecules are restricted and untested. r²SCAN has no exact exchange, and usually puts barriers too low. Spin–orbit coupling is left out, but for the levels of free O, OH and halogen atoms, which are from separate first-order PBE0 runs in our DFT code.", "thermal_terms": "Ideal gases at 1 bar, of rigid rotors with unscaled harmonic vibrations, each in one conformer. The entropy of modes under about 100 cm⁻¹ is damped by Grimme's formula. All the methods share these terms."}, "known_errors": ["Against measurements on small molecules, ωB97M-V missed three of our five marks. Its reaction enthalpies are off by 7 kJ/mol on average (8%) in 27 cases with no transition metal, which passed, and by 20 (24%) in 14 with one, which missed. Its 16 rates of abstraction are off threefold on average, which passed. Its 12 other rates are off twentyfold, and their changes between like cases by 106%, which missed. The worst are its only two of transition metals: Ti(NMe2)4 with NH3 is ten million times too slow, for no known reason, and Fe(CO)4 with H2, which changes spin, 20,000 times too fast. Its 20 activation energies are off by 7 kJ/mol (42%), which missed. In that order CCSD(T), which lacks that Ti case, is off by 6%, 16%, elevenfold, eightfold and 21%. Four more cases have no calculated rate. Nearly all the rates are of silanes and germanes, and none is of Mo, W, Ru, Rh or Ir, nor of an exchange between centres, a silylation, an addition to an oxo or a transfer of O.", "In 47 random cases with a rate, most of them small, a separate search from other random starts gave one over ten times higher in 1 (2%), by 300,000 times, and over ten times lower in 2.", "DFT refines only the potential's lowest saddle for a stage, unless that fails. "], "molecules": {"Ru(acac)3": {"spin": "doublet", "reacting_bonds": ["Ru–O 2.00 Å, order 0.58; summed over that group's 2 donor atoms, 1.09"], "charges_e": ["Ru +0.57"], "dipole_D": 0.9, "symmetry_number": 2}, "AlH3": {"spin": "singlet", "reacting_bonds": ["Al–H 1.59 Å, order 0.95"], "charges_e": ["Al +0.49"], "dipole_D": 0.0, "symmetry_number": 6}, "RuH(acac)2": {"spin": "doublet", "reacting_bonds": ["Ru–H 1.53 Å, order 1.00"], "charges_e": ["Ru +0.46"], "dipole_D": 0.69, "symmetry_number": 1}, "AlH2(acac)": {"spin": "singlet", "reacting_bonds": ["Al–O 1.84 Å, order 0.69; summed over that group's 2 donor atoms, 1.38"], "charges_e": ["Al +0.41"], "dipole_D": 5.37, "symmetry_number": 2}}, "reaction_enthalpy_at_298_K_kJ_mol": {"ωB97M-V": -151.9, "PW6B95-D3(BJ)": -165.3, "PBE0-D3(BJ)": -165.5, "r²SCAN-D4": -151.4, "range": "14.1 kJ/mol, 9% of their mean size", "signs": "agree"}, "of_which_zero_point_kJ_mol": 8.7, "reaction_entropy_at_298_K_J_mol_K": 41.3, "ωB97M-V_reaction_free_energy_at_1_bar_kJ_mol": {"100 °C": -167.9, "200 °C": -172.8, "300 °C": -177.8, "400 °C": -182.8}, "paths": [{"whole_spin": "doublet", "tries": 264, "path": "The lowest found, which DFT didn't confirm whole, so it has no rate. A lower one may exist.", "stages": [{"saddle_between": "the reactants' complex and an intermediate with both the old and the new bonds, by descents on the potential, whose saddle is like this one", "imaginary_mode_cm-1": "227i", "enthalpy_over_the_free_reactants_at_298_K_kJ_mol": {"ωB97M-V": -56.7, "PW6B95-D3(BJ)": -63.2, "PBE0-D3(BJ)": -54.1, "r²SCAN-D4": -59.7, "range": "9.1 kJ/mol, 16% of their mean size", "signs": "agree"}, "of_which_zero_point_kJ_mol": 10.3, "entropy_at_298_K_J_mol_K": -162.2, "parting": ["Ru–O 2.08 Å, order 0.44; summed over that group's 2 donor atoms, 0.64", "Al–H 1.62 Å, order 0.69"], "forming": ["Ru–H 2.16 Å, order 0.27", "Al–O 1.84 Å, order 0.57"], "other_bonds_between_the_two": ["Ru–Al 3.10 Å, order 0.17"], "charge_on_the_first_reactants_atoms_e": 0.25, "spin_on_them": 0.91, "structure_Å": "Ru 0.00 0.00 0.00; C 2.23 -2.28 2.80; H 3.18 -2.83 2.71; H 2.34 -1.48 3.55; H 1.45 -2.96 3.16; C 1.79 -1.67 1.49; O 0.73 -0.96 1.59; C 2.52 -1.93 0.33; H 3.39 -2.57 0.44; C 2.27 -1.46 -0.98; C 3.20 -1.88 -2.10; H 4.06 -2.46 -1.74; H 3.56 -0.98 -2.62; H 2.63 -2.48 -2.83; O 1.32 -0.71 -1.35; C -1.95 1.92 3.30; H -1.61 2.68 4.02; H -2.21 1.00 3.84; H -2.86 2.28 2.79; C -0.90 1.59 2.27; O -1.28 0.82 1.35; C 0.39 2.17 2.38; H 0.57 2.83 3.22; C 1.43 2.02 1.46; C 2.71 2.79 1.64; H 2.70 3.42 2.54; H 3.55 2.08 1.69; H 2.88 3.42 0.75; O 1.42 1.28 0.41; C -4.46 -0.53 -0.73; H -4.55 -1.46 -1.33; H -5.26 0.16 -1.01; H -4.55 -0.81 0.33; C -3.10 0.06 -0.96; O -2.09 -0.72 -0.71; C -2.92 1.34 -1.44; H -3.80 1.93 -1.69; C -1.64 1.87 -1.78; C -1.58 3.12 -2.62; H -0.74 3.76 -2.29; H -1.37 2.83 -3.66; H -2.52 3.69 -2.60; O -0.53 1.37 -1.47; Al -1.86 -2.48 -0.20; H -2.55 -2.73 1.22; H -0.27 -2.14 -0.16; H -2.31 -3.43 -1.41"}, {"no_saddle_in_DFT": "The potential has one between an intermediate with both the old and the new bonds and the products' complex. Its run crashed, or ran out of time or memory."}], "lowest_complexes_found": [{"what": "the products' complex", "enthalpy_over_the_free_reactants_at_298_K_kJ_mol": {"ωB97M-V": -292.2, "PW6B95-D3(BJ)": -295.6, "PBE0-D3(BJ)": -297.7, "r²SCAN-D4": -293.8, "range": "5.5 kJ/mol, 2% of their mean size", "signs": "agree"}, "entropy_at_298_K_J_mol_K": -154.9, "parting": ["Ru–O 3.54 Å, order 0.00", "Al–H 1.86 Å, order 0.34"], "forming": ["Ru–H 1.62 Å, order 0.63", "Al–O 1.85 Å, order 0.71; summed over that group's 2 donor atoms, 1.43"], "other_bonds_between_the_two": ["Ru–Al 2.48 Å, order 0.58", "Ru–H 1.63 Å, order 0.64"], "charge_on_the_first_reactants_atoms_e": 0.0, "spin_on_them": 1.0}, {"what": "an intermediate with both the old and the new bonds", "enthalpy_over_the_free_reactants_at_298_K_kJ_mol": {"ωB97M-V": -130.2, "PW6B95-D3(BJ)": -136.0, "PBE0-D3(BJ)": -133.9, "r²SCAN-D4": -131.7, "range": "5.8 kJ/mol, 4% of their mean size", "signs": "agree"}, "entropy_at_298_K_J_mol_K": -149.0, "parting": ["Ru–O 2.05 Å, order 0.43", "Al–H 1.72 Å, order 0.40"], "forming": ["Ru–H 1.63 Å, order 0.57", "Al–O 1.80 Å, order 0.75"], "other_bonds_between_the_two": ["Ru–Al 2.79 Å, order 0.34"], "charge_on_the_first_reactants_atoms_e": 0.16, "spin_on_them": 1.01}, {"what": "the reactants' complex", "enthalpy_over_the_free_reactants_at_298_K_kJ_mol": {"ωB97M-V": -103.0, "PW6B95-D3(BJ)": -104.7, "PBE0-D3(BJ)": -99.0, "r²SCAN-D4": -100.5, "range": "5.7 kJ/mol, 6% of their mean size", "signs": "agree"}, "entropy_at_298_K_J_mol_K": -159.1, "parting": ["Ru–O 2.03 Å, order 0.52; summed over that group's 2 donor atoms, 0.80", "Al–H 1.59 Å, order 0.92"], "forming": ["Ru–H 3.42 Å, order 0.00", "Al–O 1.96 Å, order 0.45"], "charge_on_the_first_reactants_atoms_e": 0.35, "spin_on_them": 1.0}]}], "notes_on_the_results": {"doubts": ["At 100 °C and 1 bar a complex's free energy in ωB97M-V is 66 kJ/mol under both the free reactants' and the products'. So once collisions have cooled it the pair can be held there."]}, "run_times": ["search over shapes, conformers and spins, with the learned potential OrbMol-v2, 2 runs (30 to 43 atoms): 110 to 239 s each on 16 vCPUs (AMD EPYC).", "ωB97X-D3(BJ) relaxations and vibrations, and single points in four functionals, in PySCF (43 atoms): 23,946 s on 32 vCPUs (AMD EPYC).", "search over shapes, conformers and spins, with the learned potential OrbMol-v2, 2 runs (4 to 17 atoms): 13 to 36 s each on 4 vCPUs (Intel Xeon).", "ωB97X-D3(BJ) relaxations and vibrations, and single points in four functionals, in PySCF (4 atoms): 15 s on 4 vCPUs (AMD EPYC).", "ωB97X-D3(BJ) relaxations and vibrations, and single points in four functionals, in PySCF (30 atoms): 10,608 s on 16 vCPUs (AMD EPYC).", "ωB97X-D3(BJ) relaxations and vibrations, and single points in four functionals, in PySCF (17 atoms): 460 s on 8 vCPUs (AMD EPYC).", "search for a reaction's path, with the learned potential OrbMol-v2 (47 atoms): 4,532 s on 16 vCPUs (AMD EPYC).", "ωB97X-D3(BJ) saddle search and vibrations, and single points in four functionals, in PySCF (47 atoms): 32,938 s on 32 vCPUs (Intel Xeon).", "a saddle search in PySCF, with no result as it passed its time limit: 60,004 s on 32 vCPUs (AMD EPYC).", "a saddle search in PySCF, with no result as it passed its time limit: 60,004 s on 60 vCPUs (Intel Xeon).", "ωB97X-D3(BJ) relaxation of a complex, its vibrations, and single points in four functionals, in PySCF, 3 runs (47 atoms): 31,915 to 54,943 s each on 32 vCPUs (AMD EPYC).", "search for a reaction's path, with the learned potential OrbMol-v2 (47 atoms): 3,659 s on 32 vCPUs (AMD EPYC)."]}